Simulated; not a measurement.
{"material": "Pnma BiF₃(100) on R-3m KPrO₂(0001)", "family": "junctions of semiconductors and insulators", "design": {"substrate": "KPrO2", "film": "BiF3", "fit": 1}, "method": "One abrupt interface between two stoichiometric slabs in vacuum, at 0 K, with the film strained to the substrate. Indices are on the axes of each space group's standard setting. Each crystal was relaxed beforehand in r²SCAN+rVV10 in VASP. The learned potential PET-MAD ranked its faces and endings, and with D3 chose the arrangement, and but for magnetic metals and some other magnets set the film's thinning and inner displacements and each slab's far face, which DFT holds as they are. r²SCAN+rVV10 in our DFT code (PAW, 480 eV, dipole correction) relaxed up to 6 Å on each side of the interface, and the same atoms of each slab alone, for up to three pairs of endings. The values are those of the pair with the highest work of separation less the cost of its two cuts, which is the potential's less what the bare slabs gain in DFT. Band edges are those of the unstrained bulk crystals in HSE06, plus any spin–orbit shift, lined up by the atoms' potentials in each slab's middle, and followed to the interface along any field there. The spin–orbit shifts of BiF₃ are HSE06's own, on that build. They're how far the whole zone's edges move, against the mean potential, when the coupling is turned on. The spin–orbit shifts of KPrO₂ are from r²SCAN in VASP.", "check_against_measurements": {"summary": "The valence offsets were compared with published measurements on 103 pairs, whatever face was measured, and the conduction offsets on 40, many of them derived from measured gaps. They were 0.91 and 0.93 eV off (root mean square). Half of the valence offsets were within 0.38 eV, but 19 missed by over 1 eV, and the worst by 3.9 eV. Sorted afterwards, those with a face that is said to be made neutral by a partly filled plane, or with a warning of a field, did no better than predicting no change, and those with a gap of over 6 eV were about 1.2 eV off. The work and the dipole are unchecked. About a fifth of the library was added after this comparison: most of its magnets, ordered alloys and semimetals, every crystal of over 24 atoms, and those with Pr, Nd or a noble gas.", "properties": {"valence offset": {"bar": "missed, with a mean error in a change of 0.92 eV, against a bar of 0.35 and 1.76 for predicting no change", "least_change_taken_as_resolved": "0.95 eV"}, "conduction offset": {"bar": "missed, with a mean error in a change of 0.70 eV, against a bar of 0.35 and 1.42 for predicting no change", "least_change_taken_as_resolved": "0.95 eV"}}}, "known_limit": "Our DFT code often warns that a k-mesh, which is shifted off Γ, lacks the crystal's symmetry. For 107 bulk crystals with that warning, the HSE06 gaps were within 0.1 eV of VASP's. Its effect on the slabs is untested.", "warnings": ["The 4f electrons of Pr are held in the core, as for a trivalent atom, by pslibrary's PAW files with an added f projector that was set by agreement with VASP.", "In real KPrO₂, 4f levels can lie inside this gap, which may then be narrower by over 1 eV, with a higher valence edge, and neither code has them.", "Nothing tests how far the two crystals would react in time, or whether this interface could be grown. Other faces, endings or oxygen contents can give very different values."], "caution": "Some of these results are doubtful; see the notes after them.", "substrate": {"formula": "KPrO2", "space_group": "R-3m", "lattice_lengths_A": [3.647, 3.647, 18.618], "face": "(0001)", "cells_in_the_ending": 2, "outer_planes_before_relaxing": "K, O₂ at 1.9 Å", "on_the_relaxed_bare_face": "each element's outermost atom lies at a depth of 0.0 Å for K, 1.5 Å for O and 2.7 Å for Pr", "hse06_gap_eV": 5.02, "r2scan_rvv10_gap_without_spin_orbit_coupling_eV": 4.01, "spin_orbit_coupling_included": true, "bare_ionisation_energy_eV": 2.54, "bare_electron_affinity_eV": -2.48}, "film": {"formula": "BiF3", "space_group": "Pnma", "lattice_lengths_A": [6.781, 7.146, 4.369], "face": "(100)", "cells_in_the_ending": 1, "outer_planes_before_relaxing": "BiF₂, F₂ at 1.1 Å, BiF₂ at 2.1 Å", "on_the_relaxed_bare_face": "each element's outermost atom lies at a depth of 0.0 Å for F and 1.1 Å for Bi", "note": "The lattice lengths are the unstrained crystal's, and the bare levels the strained film's.", "hse06_gap_eV": 5.42, "r2scan_rvv10_gap_without_spin_orbit_coupling_eV": 5.67, "spin_orbit_coupling_included": true, "bare_ionisation_energy_eV": 8.66, "bare_electron_affinity_eV": 3.24}, "fit": "3 cells of BiF₃(100) on 8 of KPrO₂(0001), with [010] along [1-210], in 92.2 Å² and 240 atoms; the film is strained by +2.1% and −3.6% in the plane and +1.6% along its normal", "values": {"valence_offset_eV": -2.74, "conduction_offset_eV": -2.35, "work_of_separation_J_per_m2": 0.97, "shortest_distance_across_A": 2.06, "interface_dipole_eV": 3.38, "alignment": "staggered (type II), with the lower conduction edge in BiF₃ and the higher valence edge in KPrO₂"}, "standard_errors": {"work_of_separation_J_per_m2": 0.41, "valence_offset_eV": 1.11, "conduction_offset_eV": 1.11, "interface_dipole_eV": 0.74, "shortest_distance_across_A": 0.29}, "definitions": {"valence_offset_eV": "The film's valence edge less the substrate's.", "conduction_offset_eV": "The film's conduction edge less the substrate's.", "work_of_separation_J_per_m2": "The energy to part the interface into two relaxed slabs, with the film still strained.", "shortest_distance_across_A": "The shortest distance between an atom of the substrate and one of the film.", "interface_dipole_eV": "How far joining raises the film's levels against the substrate's, from where a common vacuum level puts them.", "standard_errors": "Rough allowances for tied endings, a field in a slab, charge in r²SCAN's bands or a semimetal's gap on the k-mesh. They aren't statistical, and leave out the method's own error."}, "search": ["the learned potential PET-MAD, with D3's dispersion, relaxed 64 placings of 2 pairs of endings, and has a work of separation of 0.91 J/m² for this one", "KPrO₂(0001) is made neutral by a partly filled outer plane, and ends, before relaxing and in 2 cells of its face, in K, O₂ at 1.9 Å", "BiF₃ ends, before relaxing and in one cell of its face, in BiF₂, F₂ at 1.1 Å, BiF₂ at 2.1 Å", "the potential has no spin, and was given La in place of Pr"], "other_endings": ["in the same DFT with BiF₃ ending in F, BiF₂ at 1.1 Å, BiF₂ at 2.5 Å (the cut goes through a plane of F₂, and leaves it partly filled, with F), which ranks 0.73 J/m² behind: valence offset −4.95 eV, conduction offset −4.56 eV, dipole +1.89 eV and work of separation 0.16 J/m², with a bare ionisation energy of 9.39 eV for BiF₃ and F–K nearest across (its joined cell's furthest atom, of F, moved 0.70 Å; less sure, for next to no gap in the joined cell, states deep in a bare slab's gap, a rearranged bare slab and an unsettled relaxation)", "another pair of endings ties with the first, in this ranking or in the potential's alone, so its values could have come first"], "bonding": "shortest distance across 2.06 Å (Bi–O, the film's atom first); contacts within 1.17 times their covalent radii and 0.7 Å of both atoms' shortest: Bi–O 1.1 per nm² at 2.06 Å, F–K 16.3 per nm² at 2.39–2.87 Å", "structure": {"cell_A": [[-7.294, 0.0, 0.0], [0.0, -12.634, 0.0], [0.0, 0.0, 53.76]], "symbols": "K O O Pr Pr O O K K O O Pr Pr O O K K O O Pr Pr O O K K O O Pr Pr O O K K O O Pr Pr O O K K O O Pr Pr O O K K O O Pr Pr O O K K O O Pr Pr O O K K O O Pr Pr O O K K O O Pr Pr O O K K O O Pr Pr O O K K O O Pr Pr O O K F F Bi F F Bi F F F F Bi F F Bi F F F F Bi F F Bi F F F F Bi F F Bi F F F F Bi F F Bi F F F F Bi F F Bi F F F F Bi F F Bi F F F F Bi F F Bi F F F F Bi F F Bi F F F F Bi F F Bi F F F F Bi F F Bi F F F F Bi F F Bi F F F F Bi F F Bi F F F F Bi F F Bi F F F F Bi F F Bi F F F F Bi F F Bi F F F F Bi F F Bi F F F F Bi F F Bi F F", "substrate_atoms": 96, "positions_from_the_learned_potential_A": [[-5.64, -9.58, 7.22], [-7.24, -10.49, 8.99], [-3.76, -10.59, 8.8], [-3.65, -8.42, 9.95], [-5.49, -11.59, 10.21], [-5.43, -9.45, 11.37], [-0.06, -0.04, 11.28], [-3.65, -10.53, 13.19], [-0.0, -10.53, 13.19], [-5.47, -11.58, 15.08], [-3.65, -8.42, 15.08], [-0.0, -12.63, 16.3], [-5.47, -9.48, 16.3], [-3.65, -10.53, 17.51], [-0.0, -10.53, 17.51], [-3.65, -8.42, 19.4], [-5.47, -11.58, 19.4], [-5.49, -9.46, 21.27], [-7.25, -12.59, 21.19], [-7.26, -10.54, 22.58], [-3.65, -10.52, 22.46], [-3.57, -8.44, 23.6], [-5.37, -11.61, 23.72], [-1.7, -9.52, 25.51], [-0.17, -6.42, 7.22], [-1.77, -7.34, 8.99], [-5.58, -7.43, 8.8], [-5.47, -5.26, 9.95], [-0.02, -8.43, 10.21], [-7.25, -6.29, 11.37], [-1.89, -9.51, 11.28], [-5.47, -7.37, 13.19], [-1.82, -7.37, 13.19], [-0.0, -8.42, 15.08], [-5.47, -5.26, 15.08], [-1.82, -9.48, 16.3], [-0.0, -6.32, 16.3], [-5.47, -7.37, 17.51], [-1.82, -7.37, 17.51], [-5.47, -5.26, 19.4], [-0.0, -8.42, 19.4], [-7.27, -6.34, 21.18], [-1.79, -9.5, 21.2], [-1.85, -7.37, 22.38], [-5.48, -7.4, 22.65], [-5.57, -5.28, 23.73], [-0.12, -8.38, 23.61], [-0.58, -6.21, 25.6], [-3.82, -0.1, 7.22], [-5.42, -1.02, 8.99], [-1.94, -1.12, 8.8], [-1.82, -11.58, 9.95], [-3.66, -2.11, 10.21], [-3.61, -12.61, 11.37], [-5.53, -3.19, 11.28], [-1.82, -1.05, 13.19], [-5.47, -1.05, 13.19], [-3.65, -2.11, 15.08], [-1.82, -11.58, 15.08], [-5.47, -3.16, 16.3], [-3.65, -12.63, 16.3], [-1.82, -1.05, 17.51], [-5.47, -1.05, 17.51], [-1.82, -11.58, 19.4], [-3.65, -2.11, 19.4], [-3.67, -12.63, 21.15], [-5.43, -3.15, 21.21], [-5.47, -1.05, 22.54], [-1.81, -1.04, 22.28], [-1.84, -11.61, 23.57], [-3.57, -2.07, 23.61], [-3.29, -0.19, 25.38], [-2.0, -3.26, 7.22], [-3.59, -4.18, 8.99], [-0.11, -4.27, 8.8], [-7.29, -2.1, 9.95], [-1.84, -5.27, 10.21], [-1.78, -3.13, 11.37], [-3.71, -6.35, 11.28], [-0.0, -4.21, 13.19], [-3.65, -4.21, 13.19], [-1.82, -5.26, 15.08], [-0.0, -2.11, 15.08], [-3.65, -6.32, 16.3], [-1.82, -3.16, 16.3], [-0.0, -4.21, 17.51], [-3.65, -4.21, 17.51], [-0.0, -2.11, 19.4], [-1.82, -5.26, 19.4], [-1.85, -3.19, 21.15], [-3.71, -6.3, 21.24], [-3.69, -4.24, 22.56], [-7.28, -4.23, 22.37], [-0.04, -2.11, 23.45], [-1.79, -5.21, 23.6], [-1.66, -2.99, 25.16], [-3.74, -1.26, 46.54], [-6.81, -1.26, 46.54], [-1.62, -0.47, 46.1], [-5.28, -11.71, 45.57], [-1.63, -2.48, 45.34], [-5.27, -1.23, 44.84], [-2.88, -0.33, 44.33], [-0.37, -0.32, 44.33], [-3.93, -2.42, 43.06], [-6.62, -2.41, 43.07], [-1.62, -11.41, 42.77], [-5.26, -0.41, 42.01], [-1.63, -0.89, 41.87], [-5.26, -2.46, 41.07], [-2.93, -11.52, 40.85], [-0.33, -11.53, 40.86], [-3.96, -1.0, 39.63], [-6.57, -0.99, 39.63], [-1.6, -0.35, 39.42], [-5.27, -11.42, 38.59], [-1.59, -2.49, 38.45], [-5.26, -0.91, 37.63], [-2.91, -0.27, 37.43], [-0.3, -0.27, 37.41], [-3.96, -2.37, 36.18], [-6.56, -2.36, 36.19], [-1.63, -11.45, 35.98], [-5.25, -0.38, 35.15], [-1.63, -0.89, 35.0], [-5.26, -2.46, 34.18], [-2.93, -11.52, 33.96], [-0.33, -11.53, 33.98], [-3.96, -1.0, 32.74], [-6.57, -0.99, 32.74], [-1.6, -0.35, 32.53], [-5.32, -11.43, 31.73], [-1.51, -2.59, 31.49], [-5.28, -0.83, 30.81], [-2.91, -0.42, 30.53], [-0.27, -0.24, 30.44], [-4.14, -2.46, 29.22], [-6.61, -2.34, 29.16], [-1.82, -11.56, 28.91], [-5.21, -0.43, 27.52], [-1.94, -0.92, 27.98], [-5.37, -2.72, 27.4], [-3.15, -11.04, 27.08], [-0.38, -11.53, 27.05], [-3.74, -5.47, 46.54], [-6.81, -5.47, 46.54], [-1.62, -4.68, 46.1], [-5.28, -3.28, 45.57], [-1.63, -6.69, 45.34], [-5.27, -5.44, 44.84], [-2.88, -4.54, 44.33], [-0.37, -4.53, 44.33], [-3.93, -6.63, 43.06], [-6.62, -6.62, 43.07], [-1.62, -2.98, 42.77], [-5.26, -4.63, 42.01], [-1.63, -5.1, 41.87], [-5.26, -6.67, 41.07], [-2.93, -3.1, 40.85], [-0.33, -3.1, 40.86], [-3.96, -5.21, 39.63], [-6.57, -5.2, 39.63], [-1.6, -4.57, 39.42], [-5.27, -3.0, 38.59], [-1.59, -6.7, 38.45], [-5.26, -5.12, 37.63], [-2.91, -4.48, 37.43], [-0.3, -4.48, 37.41], [-3.96, -6.58, 36.18], [-6.56, -6.57, 36.19], [-1.63, -3.02, 35.98], [-5.25, -4.59, 35.15], [-1.63, -5.1, 35.0], [-5.26, -6.67, 34.18], [-2.93, -3.1, 33.96], [-0.33, -3.1, 33.98], [-3.96, -5.21, 32.74], [-6.57, -5.2, 32.74], [-1.6, -4.57, 32.53], [-5.3, -3.0, 31.64], [-1.8, -6.73, 31.52], [-5.24, -5.07, 30.81], [-2.99, -4.5, 30.48], [-0.29, -4.71, 30.34], [-4.06, -6.68, 29.19], [-6.83, -7.01, 28.24], [-1.71, -3.19, 28.93], [-5.34, -4.73, 28.17], [-1.78, -5.22, 28.11], [-4.87, -7.04, 27.15], [-3.16, -3.27, 27.1], [-0.25, -3.42, 27.12], [-3.74, -9.68, 46.54], [-6.81, -9.69, 46.54], [-1.62, -8.89, 46.1], [-5.28, -7.49, 45.57], [-1.63, -10.9, 45.34], [-5.27, -9.65, 44.84], [-2.88, -8.75, 44.33], [-0.37, -8.74, 44.33], [-3.93, -10.84, 43.06], [-6.62, -10.83, 43.07], [-1.62, -7.19, 42.77], [-5.26, -8.84, 42.01], [-1.63, -9.31, 41.87], [-5.26, -10.88, 41.07], [-2.93, -7.31, 40.85], [-0.33, -7.32, 40.86], [-3.96, -9.42, 39.63], [-6.57, -9.41, 39.63], [-1.6, -8.78, 39.42], [-5.27, -7.21, 38.59], [-1.59, -10.91, 38.45], [-5.26, -9.34, 37.63], [-2.91, -8.69, 37.43], [-0.3, -8.69, 37.41], [-3.96, -10.79, 36.18], [-6.56, -10.79, 36.19], [-1.63, -7.23, 35.98], [-5.25, -8.8, 35.15], [-1.63, -9.32, 35.0], [-5.26, -10.88, 34.18], [-2.93, -7.31, 33.96], [-0.33, -7.32, 33.98], [-3.96, -9.42, 32.74], [-6.57, -9.41, 32.74], [-1.6, -8.78, 32.53], [-5.22, -7.2, 31.62], [-1.62, -10.94, 31.56], [-5.23, -9.33, 30.83], [-2.9, -8.86, 30.44], [-0.18, -8.46, 30.58], [-4.23, -11.21, 29.33], [-6.63, -10.65, 29.23], [-1.65, -7.34, 29.15], [-4.67, -8.86, 28.32], [-1.39, -9.28, 28.21], [-5.55, -10.82, 27.35], [-2.68, -7.44, 26.93], [-6.03, -8.72, 26.25]], "relaxed_positions_A": [[-5.64, -9.58, 7.22], [-7.24, -10.49, 8.99], [-3.76, -10.59, 8.8], [-3.65, -8.42, 9.95], [-5.49, -11.59, 10.21], [-5.43, -9.45, 11.37], [-0.06, -0.04, 11.28], [-3.65, -10.53, 13.19], [0.0, -10.53, 13.19], [-5.47, -11.58, 15.08], [-3.65, -8.42, 15.08], [0.0, -12.63, 16.3], [-5.47, -9.48, 16.3], [-3.65, -10.53, 17.51], [0.0, -10.53, 17.51], [-3.65, -8.42, 19.4], [-5.47, -11.58, 19.4], [-5.53, -9.56, 21.31], [-7.28, -12.7, 21.35], [-7.39, -10.57, 22.48], [-3.66, -10.59, 22.44], [-3.63, -8.58, 23.68], [-5.54, -11.49, 24.1], [-1.78, -9.36, 25.49], [-0.17, -6.42, 7.22], [-1.77, -7.34, 8.99], [-5.58, -7.43, 8.8], [-5.47, -5.26, 9.95], [-0.02, -8.43, 10.21], [-7.25, -6.29, 11.37], [-1.89, -9.51, 11.28], [-5.47, -7.37, 13.19], [-1.82, -7.37, 13.19], [0.0, -8.42, 15.08], [-5.47, -5.26, 15.08], [-1.82, -9.48, 16.3], [0.0, -6.32, 16.3], [-5.47, -7.37, 17.51], [-1.82, -7.37, 17.51], [-5.47, -5.26, 19.4], [0.0, -8.42, 19.4], [-7.32, -6.39, 21.24], [-1.88, -9.6, 21.21], [-1.91, -7.42, 22.38], [-5.53, -7.48, 22.68], [-5.61, -5.37, 23.78], [-0.19, -8.48, 23.59], [-0.3, -6.41, 25.41], [-3.82, -0.1, 7.22], [-5.42, -1.02, 8.99], [-1.94, -1.12, 8.8], [-1.82, -11.58, 9.95], [-3.66, -2.11, 10.21], [-3.61, -12.61, 11.37], [-5.53, -3.19, 11.28], [-1.82, -1.05, 13.19], [-5.47, -1.05, 13.19], [-3.65, -2.11, 15.08], [-1.82, -11.58, 15.08], [-5.47, -3.16, 16.3], [-3.65, -12.63, 16.3], [-1.82, -1.05, 17.51], [-5.47, -1.05, 17.51], [-1.82, -11.58, 19.4], [-3.65, -2.11, 19.4], [-3.8, -12.72, 21.33], [-5.5, -3.15, 21.36], [-5.53, -1.19, 22.68], [-1.91, -1.14, 22.44], [-1.89, -11.61, 23.59], [-3.65, -2.21, 23.76], [-1.08, -0.36, 25.62], [-2.0, -3.26, 7.22], [-3.59, -4.18, 8.99], [-0.11, -4.27, 8.8], [-7.29, -2.1, 9.95], [-1.84, -5.27, 10.21], [-1.78, -3.13, 11.37], [-3.71, -6.35, 11.28], [0.0, -4.21, 13.19], [-3.65, -4.21, 13.19], [-1.82, -5.26, 15.08], [0.0, -2.11, 15.08], [-3.65, -6.32, 16.3], [-1.82, -3.16, 16.3], [0.0, -4.21, 17.51], [-3.65, -4.21, 17.51], [0.0, -2.11, 19.4], [-1.82, -5.26, 19.4], [-1.92, -3.25, 21.26], [-3.8, -6.38, 21.3], [-3.75, -4.32, 22.6], [-7.34, -4.29, 22.43], [-0.15, -2.18, 23.66], [-1.85, -5.38, 23.58], [-1.75, -3.57, 25.3], [-3.44, -0.91, 46.3], [-6.52, -0.91, 46.29], [-1.33, -0.12, 45.86], [-4.99, -11.35, 45.32], [-1.33, -2.12, 45.09], [-4.98, -0.88, 44.59], [-2.58, 0.03, 44.08], [-0.08, 0.03, 44.09], [-3.64, -2.07, 42.82], [-6.33, -2.06, 42.82], [-1.33, -11.05, 42.52], [-4.97, -0.06, 41.76], [-1.33, -0.54, 41.62], [-4.97, -2.11, 40.83], [-2.64, -11.17, 40.61], [-0.03, -11.17, 40.62], [-3.67, -0.65, 39.38], [-6.28, -0.63, 39.38], [-1.3, -0.0, 39.17], [-4.98, -11.07, 38.35], [-1.3, -2.14, 38.21], [-4.97, -0.56, 37.39], [-2.61, 0.09, 37.18], [-0.01, 0.09, 37.17], [-3.66, -2.02, 35.93], [-6.27, -2.01, 35.95], [-1.33, -11.09, 35.73], [-4.96, -0.02, 34.9], [-1.34, -0.54, 34.76], [-4.97, -2.11, 33.94], [-2.64, -11.17, 33.72], [-0.03, -11.17, 33.73], [-3.67, -0.65, 32.5], [-6.28, -0.63, 32.49], [-1.3, -0.0, 32.29], [-5.03, -11.1, 31.57], [-1.14, -2.21, 31.32], [-5.01, -0.49, 30.58], [-2.52, -0.09, 30.29], [0.06, 0.12, 30.42], [-3.84, -2.03, 29.03], [-6.24, -2.05, 29.04], [-1.44, -11.06, 28.84], [-5.24, -0.01, 27.13], [-0.95, -0.45, 28.1], [-4.98, -2.23, 27.14], [-2.62, -11.25, 27.01], [0.1, -10.83, 26.51], [-3.44, -5.12, 46.3], [-6.52, -5.12, 46.29], [-1.33, -4.33, 45.86], [-4.99, -2.93, 45.32], [-1.33, -6.34, 45.09], [-4.98, -5.09, 44.59], [-2.58, -4.18, 44.08], [-0.08, -4.18, 44.09], [-3.64, -6.28, 42.82], [-6.33, -6.27, 42.82], [-1.33, -2.63, 42.52], [-4.97, -4.27, 41.76], [-1.33, -4.75, 41.62], [-4.97, -6.32, 40.83], [-2.64, -2.75, 40.61], [-0.03, -2.75, 40.62], [-3.67, -4.86, 39.38], [-6.28, -4.84, 39.38], [-1.3, -4.21, 39.17], [-4.98, -2.65, 38.35], [-1.3, -6.35, 38.21], [-4.97, -4.77, 37.39], [-2.61, -4.12, 37.18], [-0.01, -4.13, 37.17], [-3.66, -6.23, 35.93], [-6.27, -6.22, 35.95], [-1.33, -2.67, 35.73], [-4.96, -4.24, 34.9], [-1.34, -4.75, 34.76], [-4.97, -6.32, 33.94], [-2.64, -2.75, 33.72], [-0.03, -2.75, 33.73], [-3.67, -4.86, 32.5], [-6.28, -4.84, 32.49], [-1.3, -4.21, 32.29], [-5.01, -2.63, 31.48], [-1.53, -6.34, 31.37], [-4.9, -4.76, 30.55], [-2.7, -4.11, 30.32], [-0.06, -4.41, 30.14], [-3.81, -6.29, 29.01], [-6.58, -6.56, 27.96], [-1.29, -2.65, 28.74], [-4.94, -4.32, 27.83], [-1.6, -4.61, 27.76], [-4.62, -6.7, 26.89], [-2.68, -2.1, 26.94], [0.02, -2.69, 26.88], [-3.44, -9.33, 46.3], [-6.52, -9.33, 46.29], [-1.33, -8.54, 45.86], [-4.99, -7.14, 45.32], [-1.33, -10.55, 45.09], [-4.98, -9.3, 44.59], [-2.58, -8.4, 44.08], [-0.08, -8.39, 44.09], [-3.64, -10.49, 42.82], [-6.33, -10.48, 42.82], [-1.33, -6.84, 42.52], [-4.97, -8.49, 41.76], [-1.33, -8.96, 41.62], [-4.97, -10.53, 40.83], [-2.64, -6.96, 40.61], [-0.03, -6.96, 40.62], [-3.67, -9.07, 39.38], [-6.28, -9.06, 39.38], [-1.3, -8.43, 39.17], [-4.98, -6.86, 38.35], [-1.3, -10.56, 38.21], [-4.97, -8.98, 37.39], [-2.61, -8.34, 37.18], [-0.01, -8.34, 37.17], [-3.66, -10.44, 35.93], [-6.27, -10.43, 35.95], [-1.33, -6.88, 35.73], [-4.96, -8.45, 34.9], [-1.34, -8.96, 34.76], [-4.97, -10.53, 33.94], [-2.64, -6.96, 33.72], [-0.03, -6.96, 33.73], [-3.67, -9.07, 32.5], [-6.28, -9.06, 32.49], [-1.3, -8.43, 32.29], [-4.95, -6.79, 31.4], [-1.36, -10.57, 31.35], [-4.96, -9.13, 30.35], [-2.55, -8.38, 30.23], [0.06, -8.02, 30.33], [-3.67, -10.67, 29.4], [-6.33, -10.38, 29.21], [-1.37, -6.88, 28.97], [-4.48, -8.5, 28.0], [-1.15, -8.82, 28.02], [-5.16, -10.65, 25.95], [-2.42, -7.02, 26.77], [-5.73, -8.26, 25.78]], "largest_force_eV_per_A": 0.061}, "notes_on_the_results": {"warnings": ["Alone, the slab of KPrO₂ has states deep in its gap, as a face that isn't fully reconstructed does. Its bare levels, the dipole and the work may therefore be far from a real surface's, and so may the line-up where the crystals hardly bond.", "The slab of BiF₃ carries a field, by which its levels are put 0.16 eV higher at the interface than in its middle. The values are less sure for that.", "The joined cell has rearranged, moving an atom of K in KPrO₂ by 3.6 Å and an atom of F in BiF₃ by 2.3 Å, and another search could end elsewhere.", "Alone, the slab of KPrO₂ has rearranged, moving an atom of K by 3.5 Å, much as in the joined cell. Its bare levels are that slab's, and the work is measured against it.", "Alone, the slab of BiF₃ has rearranged, moving an atom of F by 2.7 Å, much as in the joined cell. Its bare levels are that slab's, and the work is measured against it.", "The comparison with measurements had no search of the whole zone, and took every spin–orbit shift from r²SCAN, so it doesn't test how the edges of BiF₃ are found here."]}, "run_times": ["structure search with the learned potential PET-MAD and D3 (240 atoms): 992 s on 16 vCPUs (Intel Xeon).", "r²SCAN+rVV10 potentials and edges of a bulk crystal in our DFT code, 2 runs (4 to 16 atoms): 6 to 7 s each on 16 vCPUs (AMD EPYC).", "HSE06 band edges of a bulk crystal in our DFT code (4 atoms): 38 s on 16 vCPUs (AMD EPYC).", "HSE06 band edges of a bulk crystal in our DFT code (16 atoms): 12 s on 16 vCPUs (Intel Xeon).", "r²SCAN+rVV10 relaxation of a slab in our DFT code, 8 runs (96 to 240 atoms): 139 to 4,529 s each on 16 vCPUs (AMD EPYC, Intel Xeon).", "r²SCAN+rVV10 single point of a slab in our DFT code, 5 runs (96 to 240 atoms): 84 to 2,294 s each on 16 vCPUs (AMD EPYC, Intel Xeon).", "HSE06 band edges of KPrO₂, at listed points and over the zone, in our DFT code (4 atoms): 11 s on 16 vCPUs (AMD EPYC).", "HSE06 band edges of BiF₃, at listed points and over the zone, in our DFT code (16 atoms): 13 s on 16 vCPUs (AMD EPYC).", "HSE06 band edges of BiF₃ over the zone, without and with spin–orbit coupling, each started from r²SCAN, in our DFT code (16 atoms): 72 s on 16 vCPUs (Intel Xeon)."]}